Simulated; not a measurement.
{"formula": "Ba2Te3O8", "space_group": "C2/c", "property": "Bader charges", "method": {"name": "r²SCAN+rVV10, with Bader's analysis of the density", "program": "our DFT code", "known_error": "In our tests on over 100 crystals, our DFT code's and VASP's mean charges of an element differed by 0.01 e in the median, and by about 0.3 e at most, in perchlorates, where our DFT code's match a calculation with all the electrons."}, "notes": ["A Bader charge is not an oxidation state: in a salt it's usually smaller, and in an alloy it also counts how the atoms share the space.", "Our own script averages the atoms' charges, and gives any maximum of the density on a bond between two like atoms of a non-metal or metalloid to those atoms.", "The values leave out spin–orbit coupling.", "The remaining notes are on the crystal's structure and ground state.", "The gap in r²SCAN+rVV10 is typically 20 to 30% too narrow, by our tests."], "structure": {"cell": {"a": 14.74, "b": 6.309, "c": 13.724, "beta": 98.93}, "sites": [["Ba", "8f", 0.2248, 0.1301, 0.3528], ["Te", "4e", 0, 0.8442, 0.25], ["Te", "8f", 0.1183, 0.0955, 0.084], ["O", "8f", 0.0522, 0.0245, 0.3496], ["O", "8f", 0.1219, 0.1225, 0.6843], ["O", "8f", 0.1738, 0.3016, 0.1693], ["O", "8f", 0.2202, 0.021, 0.5394]], "relaxed_in": "r²SCAN+rVV10", "starting_structure": "a guess, made by putting other elements into another crystal's structure, and relaxing or resizing it with learned potentials"}, "values": {"mean_charges_e": {"Ba": 1.66, "Te": 2.29, "O": -1.27}, "mean_basin_volumes_Å3": {"Ba": 26.0, "Te": 22.9, "O": 18.5}}, "ground_state": {"method": "r²SCAN+rVV10", "program": "our DFT code", "energy_above_hull_meV_per_atom": 96, "magnetic_order": "none"}, "notes_on_the_results": {"notes": ["The basins leave out 15% of the cell, where the density is under 0.001 electrons per bohr³."]}, "run_times": {"this_property": ["Our DFT code, r²SCAN+rVV10 single point with Bader charges (26 atoms, 72 k-points): 22 s on 16 vCPUs (AMD EPYC)."]}}